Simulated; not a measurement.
{"material": "F-43m CdSe(110) on F-43m ScNiSb(110)", "family": "junctions of semiconductors and insulators", "design": {"substrate": "ScNiSb", "film": "CdSe F-43m", "fit": 1}, "method": "One abrupt interface between two stoichiometric slabs in vacuum, at 0 K, with the film strained to the substrate. Indices are on the axes of each space group's standard setting. Each crystal was relaxed beforehand in r²SCAN+rVV10 in VASP. The learned potential PET-MAD ranked its faces and endings, and with D3 chose the arrangement, and but for magnetic metals and some other magnets set the film's thinning and inner displacements and each slab's far face, which DFT holds as they are. r²SCAN+rVV10 in our DFT code (PAW, 480 eV, dipole correction) relaxed up to 6 Å on each side of the interface, and the same atoms of each slab alone, for up to three pairs of endings. The values are those of the pair with the highest work of separation less the cost of its two cuts, which is the potential's less what the bare slabs gain in DFT. Band edges are those of the unstrained bulk crystals in HSE06, plus any spin–orbit shift from r²SCAN in VASP, lined up by the atoms' potentials in each slab's middle, and followed to the interface along any field there.", "check_against_measurements": {"summary": "The valence offsets were compared with published measurements on 103 pairs, whatever face was measured, and the conduction offsets on 40, many of them derived from measured gaps. They were 0.91 and 0.93 eV off (root mean square). Half of the valence offsets were within 0.38 eV, but 19 missed by over 1 eV, and the worst by 3.9 eV. Sorted afterwards, those with a face that is said to be made neutral by a partly filled plane, or with a warning of a field, did no better than predicting no change, and those with a gap of over 6 eV were about 1.2 eV off. The work and the dipole are unchecked. About a fifth of the library was added after this comparison: most of its magnets, ordered alloys and semimetals, every crystal of over 24 atoms, and those with Pr, Nd or a noble gas.", "properties": {"valence offset": {"bar": "missed, with a mean error in a change of 0.92 eV, against a bar of 0.35 and 1.76 for predicting no change", "least_change_taken_as_resolved": "0.95 eV"}, "conduction offset": {"bar": "missed, with a mean error in a change of 0.70 eV, against a bar of 0.35 and 1.42 for predicting no change", "least_change_taken_as_resolved": "0.95 eV"}}}, "known_limit": "Our DFT code often warns that a k-mesh, which is shifted off Γ, lacks the crystal's symmetry. For 107 bulk crystals with that warning, the HSE06 gaps were within 0.1 eV of VASP's. Its effect on the slabs is untested.", "warnings": ["Nothing tests how far the two crystals would react in time, or whether this interface could be grown. Other faces, endings or oxygen contents can give very different values."], "caution": "Some of these results are doubtful; see the notes after them.", "substrate": {"formula": "ScNiSb", "space_group": "F-43m", "lattice_lengths_A": [6.066, 6.066, 6.066], "face": "(110)", "cells_in_the_ending": 1, "outer_planes_before_relaxing": "ScNiSb, ScNiSb at 2.1 Å", "on_the_relaxed_bare_face": "each element's outermost atom lies at a depth of 0.0 Å for Sb, 0.2 Å for Sc and 0.3 Å for Ni", "hse06_gap_eV": 0.36, "r2scan_rvv10_gap_without_spin_orbit_coupling_eV": 0.35, "spin_orbit_coupling_included": true, "bare_ionisation_energy_eV": 4.02, "bare_electron_affinity_eV": 3.66}, "film": {"formula": "CdSe", "space_group": "F-43m", "lattice_lengths_A": [6.111, 6.111, 6.111], "face": "(110)", "cells_in_the_ending": 1, "outer_planes_before_relaxing": "CdSe, CdSe at 2.2 Å", "on_the_relaxed_bare_face": "each element's outermost atom lies at a depth of 0.0 Å for Se and 0.7 Å for Cd", "note": "The lattice lengths are the unstrained crystal's, and the bare levels the strained film's.", "hse06_gap_eV": 1.39, "r2scan_rvv10_gap_without_spin_orbit_coupling_eV": 1.01, "spin_orbit_coupling_included": true, "bare_ionisation_energy_eV": 6.15, "bare_electron_affinity_eV": 4.76}, "fit": "1 cell of CdSe(110) on 1 of ScNiSb(110), with [1-10] along [1-10], in 26.0 Å² and 55 atoms; the film is strained by −0.7% and −0.7% in the plane and +0.8% along its normal", "values": {"valence_offset_eV": -1.77, "conduction_offset_eV": -0.74, "work_of_separation_J_per_m2": 1.67, "shortest_distance_across_A": 2.46, "interface_dipole_eV": 0.36, "alignment": "a broken gap (type III), with the lower conduction edge in CdSe and the higher valence edge in ScNiSb"}, "standard_errors": {"valence_offset_eV": 0.2, "conduction_offset_eV": 0.2, "interface_dipole_eV": 0.2}, "definitions": {"valence_offset_eV": "The film's valence edge less the substrate's.", "conduction_offset_eV": "The film's conduction edge less the substrate's.", "work_of_separation_J_per_m2": "The energy to part the interface into two relaxed slabs, with the film still strained.", "shortest_distance_across_A": "The shortest distance between an atom of the substrate and one of the film.", "interface_dipole_eV": "How far joining raises the film's levels against the substrate's, from where a common vacuum level puts them.", "standard_errors": "Rough allowances for tied endings, a field in a slab, charge in r²SCAN's bands or a semimetal's gap on the k-mesh. They aren't statistical, and leave out the method's own error."}, "search": ["the learned potential PET-MAD, with D3's dispersion, relaxed 32 placings, and has a work of separation of 1.72 J/m² for this one", "ScNiSb ends, before relaxing and in one cell of its face, in ScNiSb, ScNiSb at 2.1 Å", "CdSe ends, before relaxing and in one cell of its face, in CdSe, CdSe at 2.2 Å"], "other_endings": [], "bonding": "shortest distance across 2.46 Å (Se–Ni, the film's atom first); contacts within 1.17 times their covalent radii and 0.7 Å of both atoms' shortest: Se–Ni 3.8 per nm² at 2.46 Å, Cd–Sb 3.8 per nm² at 2.77 Å, Se–Sc 7.7 per nm² at 2.89–2.91 Å, Cd–Sc 3.8 per nm² at 2.97 Å", "structure": {"cell_A": [[4.289, 0.0, 0.0], [0.0, 6.066, 0.0], [0.0, 0.0, 60.48]], "symbols": "Sc Ni Sb Sc Ni Sb Sc Ni Sb Sc Ni Sb Sc Ni Sb Sc Ni Sb Sc Ni Sb Sc Ni Sb Sc Ni Sb Sc Ni Sb Sc Ni Sb Cd Se Cd Se Cd Se Cd Se Cd Se Cd Se Cd Se Cd Se Cd Se Cd Se Cd Se", "substrate_atoms": 33, "positions_from_the_learned_potential_A": [[0.0, 6.03, 7.6], [2.14, 4.45, 7.7], [0.0, 3.01, 7.4], [2.15, 3.03, 9.65], [4.29, 1.51, 9.69], [2.14, 0.01, 9.68], [0.0, 0.0, 11.81], [2.14, 4.55, 11.81], [4.29, 3.03, 11.81], [2.14, 3.03, 13.94], [0.0, 1.52, 13.94], [2.14, 0.0, 13.94], [0.0, 6.07, 16.08], [2.14, 4.55, 16.08], [0.0, 3.03, 16.08], [2.14, 3.03, 18.23], [0.0, 1.52, 18.23], [2.14, 0.0, 18.23], [0.0, 0.0, 20.37], [2.14, 4.55, 20.37], [0.0, 3.03, 20.37], [2.14, 3.03, 22.52], [0.0, 1.52, 22.52], [2.14, 0.0, 22.52], [0.0, 6.06, 24.64], [2.14, 4.55, 24.64], [4.29, 3.03, 24.64], [2.15, 3.03, 26.77], [4.29, 1.5, 26.76], [2.14, 0.01, 26.77], [4.29, 0.0, 28.92], [2.14, 4.56, 28.86], [4.29, 3.09, 28.84], [4.26, 1.14, 52.35], [2.11, 5.97, 53.08], [2.11, 4.64, 50.84], [4.26, 3.1, 50.66], [4.26, 1.57, 48.49], [2.11, 0.03, 48.58], [2.11, 4.65, 46.37], [4.25, 3.11, 46.37], [4.25, 1.62, 44.19], [2.11, 0.08, 44.19], [2.11, 4.65, 42.02], [4.25, 3.11, 42.01], [4.25, 1.62, 39.84], [2.11, 0.08, 39.84], [2.11, 4.65, 37.66], [4.25, 3.11, 37.66], [4.25, 1.52, 35.61], [2.11, 0.02, 35.41], [2.11, 4.65, 33.19], [4.25, 3.12, 33.44], [4.21, 1.81, 31.28], [2.12, 5.94, 30.87]], "relaxed_positions_A": [[0.0, 6.03, 7.6], [2.14, 4.45, 7.7], [0.0, 3.01, 7.4], [2.15, 3.03, 9.65], [4.29, 1.51, 9.69], [2.14, 0.01, 9.68], [0.0, 0.0, 11.81], [2.14, 4.55, 11.81], [4.29, 3.03, 11.81], [2.14, 3.03, 13.94], [0.0, 1.52, 13.94], [2.14, 0.0, 13.94], [0.0, 6.07, 16.08], [2.14, 4.55, 16.08], [0.0, 3.03, 16.08], [2.14, 3.03, 18.23], [0.0, 1.52, 18.23], [2.14, 0.0, 18.23], [0.0, 0.0, 20.37], [2.14, 4.55, 20.37], [0.0, 3.03, 20.37], [2.14, 3.03, 22.52], [0.0, 1.52, 22.52], [2.14, 0.0, 22.52], [-0.0, 6.06, 24.66], [2.14, 4.55, 24.65], [4.29, 3.03, 24.66], [2.14, 3.04, 26.8], [4.29, 1.5, 26.8], [2.14, 0.01, 26.79], [4.29, 0.0, 28.96], [2.14, 4.58, 28.85], [4.29, 3.09, 28.88], [4.26, 1.11, 52.41], [2.12, 5.95, 53.15], [2.11, 4.62, 50.9], [4.26, 3.08, 50.72], [4.26, 1.55, 48.56], [2.11, 0.01, 48.65], [2.11, 4.63, 46.43], [4.25, 3.09, 46.43], [4.25, 1.6, 44.26], [2.11, 0.06, 44.26], [2.11, 4.63, 42.08], [4.25, 3.09, 42.08], [4.25, 1.6, 39.9], [2.11, 0.06, 39.9], [2.11, 4.63, 37.73], [4.25, 3.09, 37.73], [4.25, 1.52, 35.62], [2.11, 0.01, 35.49], [2.11, 4.66, 33.23], [4.26, 3.12, 33.5], [4.24, 1.79, 31.33], [2.13, 5.93, 30.9]], "largest_force_eV_per_A": 0.012}, "notes_on_the_results": {"warnings": ["In r²SCAN's narrower gaps the two crystals' bands overlap, so charge that passes between them may make the offsets too small."]}, "run_times": ["structure search with the learned potential PET-MAD and D3 (55 atoms): 139 s on 16 vCPUs (AMD EPYC).", "r²SCAN+rVV10 potentials and edges of a bulk crystal in our DFT code, 2 runs (2 to 3 atoms): 5 to 6 s each on 16 vCPUs (AMD EPYC, Intel Xeon).", "HSE06 band edges of a bulk crystal in our DFT code, 2 runs (2 to 3 atoms): 11 to 17 s each on 16 vCPUs (AMD EPYC, Intel Xeon).", "r²SCAN+rVV10 relaxation of a slab in our DFT code, 3 runs (22 to 55 atoms): 30 to 351 s each on 16 vCPUs (AMD EPYC, Intel Xeon).", "r²SCAN+rVV10 single point of a slab in our DFT code, 3 runs (22 to 55 atoms): 31 to 178 s each on 16 vCPUs (AMD EPYC, Intel Xeon)."]}